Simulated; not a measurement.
{"formula": "Ca2LaBiO6", "space_group": "P2_1/c", "property": "Bader charges", "method": {"name": "r²SCAN, with Bader's analysis of the density", "program": "our DFT code", "known_error": "In our tests on over 100 crystals, our DFT code's and VASP's mean charges of an element differed by 0.01 e in the median, and by about 0.3 e at most, in perchlorates, where our DFT code's match a calculation with all the electrons."}, "notes": ["A Bader charge is not an oxidation state: in a salt it's usually smaller, and in an alloy it also counts how the atoms share the space.", "Our own script averages the atoms' charges, and gives any maximum of the density on a bond between two like atoms of a non-metal or metalloid to those atoms.", "The values leave out spin–orbit coupling.", "The remaining notes are on the crystal's structure and ground state.", "The gap in r²SCAN is typically 20 to 30% too narrow, by our tests."], "values": {"mean_charges_e": {"Ca": 1.6, "La": 2.13, "Bi": 2.58, "O": -1.32}, "mean_basin_volumes_Å3": {"Ca": 12.4, "La": 18.6, "Bi": 12.6, "O": 15.3}}, "structure": {"cell": {"a": 5.772, "b": 6.085, "c": 10.249, "beta": 124.9}, "sites": [["Ca", "4e", 0.2434, 0.0477, 0.7332], ["La", "2a", 0, 0, 0], ["Bi", "2d", 0.5, 0, 0.5], ["O", "4e", 0.1407, 0.0856, 0.2713], ["O", "4e", 0.2406, 0.6715, 0.0457], ["O", "4e", 0.4194, 0.2157, 0.09]], "relaxed_in": "r²SCAN", "starting_structure": "a guess, made by putting other elements into a known structure and scaling its cell"}, "ground_state": {"method": "r²SCAN", "program": "our DFT code", "energy_above_hull_meV_per_atom": 53, "magnetic_order": "none"}, "notes_on_the_results": {"notes": ["The remaining notes are on the crystal's structure and ground state.", "The crystal lies 53 meV per atom above another structure of this formula, one from our own calculations in space group P2_1."]}, "run_times": {"this_property": ["Our DFT code, r²SCAN single point with Bader charges (20 atoms, 140 k-points): 13 s on 16 vCPUs (AMD EPYC)."]}}